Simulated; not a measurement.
{"formula": "Ta4Nb", "space_group": "I4/m", "property": "plasma frequency and Fermi velocity", "method": {"name": "r²SCAN", "program": "The DFT code and BoltzTraP2 26.3.1", "known_error": "In our tests on 28 metals, its plasma frequencies missed the measured ones by 13% in the median and were mostly too high, most of all in the magnets Fe and FeSn, at 1.7 and 2.6 times the measured."}, "notes": ["BoltzTraP2 interpolated the bands from 6716 irreducible k-points. The sums over the Fermi surface are at 300 K, without spin–orbit coupling. The plasma frequency is Drude's, unscreened. All electrons are taken to have one mean free path λ, which isn't calculated. Correlations that make electrons heavier are left out."], "values": {"plasma_frequency_eV": 7.66, "rms_fermi_velocity_1e5_m_per_s": 5.64, "resistivity_times_mean_free_path_1e-16_ohm_m2": 4.92, "lowest_plasma_frequency_eV": 7.39, "highest_plasma_frequency_eV": 8.17, "resistivity_times_mean_free_path_along_best_axis_1e-16_ohm_m2": 4.21, "resistivity_times_mean_free_path_along_worst_axis_1e-16_ohm_m2": 5.37}, "structure": {"cell": {"a": 7.381, "c": 3.311}, "sites": [["Ta", "8h", 0.2027, 0.4036, 0], ["Nb", "2a", 0, 0, 0]], "relaxed_in": "r²SCAN", "starting_structure": "a guess, made by putting other elements into another crystal's structure, and relaxing or resizing it with learned potentials"}, "ground_state": {"method": "r²SCAN", "program": "dft", "energy_above_hull_meV_per_atom": 8, "magnetic_order": "none"}, "notes_on_the_results": {"notes": ["The plasma frequency is 7.39 eV in the ab plane and 8.17 along c, with a root mean square of 7.66. On their own k-mesh, these sums have 1.27 states per eV and atom at the Fermi level.", "The resistivity times λ is 5.37 × 10⁻¹⁶ Ω m² in the ab plane and 4.21 along c, with a harmonic mean of 4.92."]}, "run_times": {"this_property": ["r²SCAN single point with band energies, 6 runs (5 atoms, 648 k-points): from 13 s (bands at 143 k-points) to 19 s (bands at 320 k-points) on 4 vCPUs (AMD EPYC), summing to 93 s.", "r²SCAN single point with band energies, 5 runs (5 atoms, 648 k-points): from 7 s (bands at 860 k-points) to 18 s (bands at 2,238 k-points) on 16 vCPUs (AMD EPYC), summing to 71 s.", "BoltzTraP2, band interpolation and Boltzmann transport, 4 runs (5 atoms, 7 bands): from 7 s (143 irreducible k-points) to 39 s (2,256 irreducible k-points) on 4 vCPUs (AMD EPYC), summing to 68 s.", "BoltzTraP2, band interpolation and Boltzmann transport (5 atoms, 7 bands, 6,716 irreducible k-points): 2.4 min on 32 vCPUs (AMD EPYC).", "Together these used 1.8 vCPU-hours."]}}